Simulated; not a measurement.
{"material": "amorphous Mg₅₆Si₄₄ oxynitride with 39% N", "family": "silicate, aluminate and oxynitride glasses", "design": {"Al": 0, "Mg": 56, "Sr": 0, "La": 0, "Y": 0, "Sc": 0, "Ta": 0, "Ti": 0, "nitrogen": 39}, "nominal_atomic_percent": {"Mg": 25.4, "Si": 19.95, "O": 33.34, "N": 21.31}, "method": "One small cell of this glass, which a learned potential quenched from the melt. r²SCAN in the DFT code relaxed the atoms without spin, in a cell whose volume the potential had set, and HSE06 was run on the result. A gap lies between a cell's highest filled and lowest empty levels at Γ, so tail and defect states count. The formation energy is from the elements' crystals and O₂ and N₂ molecules, with no correction. The quench is many orders of magnitude faster than any real melt's, and the glass has no hydrogen or pores, so a deposited film may be denser or lighter. This composition may crystallise, unmix or lose nitrogen when it is really melted.", "check_against_measurements": "None of these values has been checked against measurements.", "atoms_in_the_cell": {"Mg": 21, "N": 18, "O": 26, "Si": 16}, "shows_crystalline_order": false, "formation_energy_ev_per_atom": -2.096, "r2scan_gap_ev": 3.214, "hse06_gap_ev": 4.073, "relaxation": {"converged": true, "steps": 6, "energy_change_ev": -0.106, "largest_force_left_ev_per_angstrom": 0.028}, "structure_from_the_learned_potential": {"cubic_cell_side_angstrom": 9.829, "positions_angstrom": {"Mg": [[5.981, 9.752, 9.676], [7.685, 7.528, 1.882], [6.009, 5.716, 0.037], [7.534, 3.966, 2.922], [2.135, 4.629, 9.5], [6.93, 5.312, 6.318], [3.624, 6.335, 4.841], [4.783, 3.492, 5.213], [0.26, 5.671, 1.806], [8.085, 1.556, 7.973], [8.884, 8.537, 6.685], [8.997, 9.371, 0.114], [1.578, 0.969, 8.509], [0.181, 4.628, 6.974], [6.354, 7.826, 7.595], [0.763, 3.208, 4.013], [3.684, 8.97, 6.979], [2.937, 1.093, 4.015], [6.191, 7.851, 4.706], [0.926, 2.118, 1.144], [3.616, 1.593, 1.166]], "N": [[4.07, 5.735, 9.153], [9.657, 4.874, 9.421], [1.135, 0.082, 0.563], [5.275, 1.945, 9.494], [6.742, 9.756, 4.034], [4.949, 5.978, 6.408], [0.042, 7.001, 7.625], [4.909, 9.767, 1.847], [7.871, 7.019, 5.466], [2.23, 7.732, 5.718], [3.18, 7.845, 1.1], [9.045, 2.1, 4.798], [6.75, 3.879, 4.789], [2.505, 2.611, 9.418], [2.189, 5.304, 7.271], [2.338, 2.468, 2.639], [2.09, 9.183, 3.235], [7.059, 4.096, 0.672]], "O": [[3.427, 0.896, 7.696], [4.619, 1.497, 4.937], [0.138, 9.338, 5.145], [2.505, 7.88, 8.297], [9.409, 3.607, 1.939], [9.808, 4.948, 4.943], [0.357, 7.184, 3.71], [9.1, 7.315, 0.515], [5.832, 7.189, 1.357], [4.602, 7.505, 3.602], [5.49, 9.069, 6.2], [3.528, 4.536, 3.994], [0.014, 0.834, 7.248], [6.546, 2.054, 2.164], [7.517, 9.512, 1.432], [1.718, 1.747, 5.367], [8.262, 3.57, 7.024], [8.972, 2.158, 9.663], [6.879, 1.537, 6.306], [2.147, 5.014, 1.7], [8.274, 5.906, 2.918], [7.381, 6.328, 8.497], [4.569, 3.685, 1.666], [4.903, 8.34, 8.799], [4.271, 3.512, 7.366], [7.633, 9.359, 8.372]], "Si": [[5.864, 2.94, 0.913], [1.673, 6.939, 7.164], [0.268, 1.111, 5.63], [6.447, 0.422, 2.488], [4.625, 8.074, 2.082], [8.949, 6.257, 4.414], [8.7, 3.679, 0.383], [1.282, 8.348, 4.439], [8.991, 6.398, 8.948], [3.919, 5.192, 7.502], [3.125, 3.969, 2.508], [3.686, 7.38, 9.354], [1.985, 8.963, 1.599], [3.889, 2.274, 8.456], [5.913, 0.593, 5.327], [7.773, 2.839, 5.593]]}}, "structure_relaxed_by_dft": {"cubic_cell_side_angstrom": 9.829, "positions_angstrom": {"Mg": [[5.99, 9.756, 9.654], [7.698, 7.552, 1.923], [6.004, 5.742, 0.082], [7.568, 3.93, 2.938], [2.138, 4.632, 9.498], [6.901, 5.275, 6.314], [3.589, 6.328, 4.851], [4.779, 3.447, 5.186], [0.247, 5.647, 1.805], [8.084, 1.573, 7.961], [8.853, 8.529, 6.693], [9.002, 9.373, 0.103], [1.608, 0.975, 8.478], [0.163, 4.649, 6.978], [6.325, 7.759, 7.569], [0.822, 3.205, 4.051], [3.715, 8.97, 6.967], [2.958, 1.072, 3.99], [6.146, 7.786, 4.735], [0.916, 2.114, 1.148], [3.616, 1.606, 1.164]], "N": [[4.071, 5.737, 9.158], [9.658, 4.881, 9.425], [1.141, 0.084, 0.535], [5.277, 1.953, 9.501], [6.754, 9.687, 4.005], [4.967, 6.078, 6.439], [0.044, 7.014, 7.641], [4.895, 9.776, 1.85], [7.854, 6.985, 5.509], [2.211, 7.746, 5.716], [3.174, 7.842, 1.097], [9.073, 2.149, 4.802], [6.725, 3.866, 4.781], [2.51, 2.616, 9.409], [2.201, 5.319, 7.263], [2.339, 2.462, 2.631], [2.042, 9.189, 3.224], [7.058, 4.12, 0.696]], "O": [[3.467, 0.909, 7.685], [4.653, 1.465, 4.902], [0.107, 9.342, 5.164], [2.524, 7.887, 8.279], [9.412, 3.601, 1.922], [9.821, 4.955, 4.939], [0.313, 7.21, 3.716], [9.112, 7.321, 0.542], [5.843, 7.203, 1.406], [4.558, 7.506, 3.615], [5.521, 9.06, 6.194], [3.505, 4.521, 4.007], [0.028, 0.872, 7.247], [6.564, 2.044, 2.16], [7.505, 9.512, 1.397], [1.736, 1.707, 5.35], [8.237, 3.573, 7.021], [8.945, 2.158, 9.667], [6.908, 1.51, 6.281], [2.143, 5.02, 1.704], [8.267, 5.896, 2.935], [7.383, 6.346, 8.544], [4.553, 3.653, 1.664], [4.908, 8.345, 8.796], [4.299, 3.545, 7.355], [7.663, 9.354, 8.35]], "Si": [[5.875, 2.946, 0.919], [1.667, 6.946, 7.165], [0.269, 1.119, 5.625], [6.449, 0.409, 2.472], [4.615, 8.081, 2.1], [8.932, 6.252, 4.436], [8.69, 3.684, 0.381], [1.251, 8.363, 4.443], [8.996, 6.407, 8.967], [3.938, 5.23, 7.49], [3.114, 3.967, 2.508], [3.691, 7.384, 9.346], [1.98, 8.962, 1.586], [3.896, 2.297, 8.45], [5.946, 0.563, 5.299], [7.762, 2.843, 5.579]]}}, "run_times": ["a learned potential's quench at 7 K/ps in LAMMPS, 4 melts to a run, 4 runs (397 to 401 atoms): 5,883 to 5,968 s each on 4 vCPUs (AMD EPYC).", "a learned potential's quench of 6 small cells in LAMMPS (84 atoms): 330 s on 4 vCPUs (AMD EPYC).", "r²SCAN relaxation, 6 runs (77 to 84 atoms): 32 to 41 s each on 16 vCPUs (AMD EPYC).", "r²SCAN single point, 6 runs (77 to 84 atoms): 8 to 10 s each on 16 vCPUs (AMD EPYC, Intel Xeon).", "HSE06 single point, 6 runs (77 to 84 atoms): 13 to 23 s each on 16 vCPUs (AMD EPYC, Intel Xeon)."]}